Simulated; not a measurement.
{"material": "R-3m MgAl₂Se₄(0001) on Fm-3m CaF₂(111)", "family": "junctions of semiconductors and insulators", "design": {"substrate": "CaF2", "film": "MgAl2Se4", "fit": 1}, "method": "One abrupt interface between two stoichiometric slabs in vacuum, at 0 K, with the film strained to the substrate. Indices are on the axes of each space group's standard setting. Each crystal was relaxed beforehand in r²SCAN+rVV10 in VASP. The learned potential PET-MAD ranked its faces and endings, and with D3 chose the arrangement, and but for magnetic metals and some other magnets set the film's thinning and inner displacements and each slab's far face, which DFT holds as they are. r²SCAN+rVV10 in our DFT code (PAW, 480 eV, dipole correction) relaxed up to 6 Å on each side of the interface, and the same atoms of each slab alone, for up to three pairs of endings. The values are those of the pair with the highest work of separation less the cost of its two cuts, which is the potential's less what the bare slabs gain in DFT. Band edges are those of the unstrained bulk crystals in HSE06, plus any spin–orbit shift from r²SCAN in VASP, lined up by the atoms' potentials in each slab's middle, and followed to the interface along any field there.", "check_against_measurements": {"summary": "The valence offsets were compared with published measurements on 103 pairs, whatever face was measured, and the conduction offsets on 40, many of them derived from measured gaps. They were 0.91 and 0.93 eV off (root mean square). Half of the valence offsets were within 0.38 eV, but 19 missed by over 1 eV, and the worst by 3.9 eV. Sorted afterwards, those with a face that is said to be made neutral by a partly filled plane, or with a warning of a field, did no better than predicting no change, and those with a gap of over 6 eV were about 1.2 eV off. The work and the dipole are unchecked. About a fifth of the library was added after this comparison: most of its magnets, ordered alloys and semimetals, every crystal of over 24 atoms, and those with Pr, Nd or a noble gas.", "properties": {"valence offset": {"bar": "missed, with a mean error in a change of 0.92 eV, against a bar of 0.35 and 1.76 for predicting no change", "least_change_taken_as_resolved": "0.95 eV"}, "conduction offset": {"bar": "missed, with a mean error in a change of 0.70 eV, against a bar of 0.35 and 1.42 for predicting no change", "least_change_taken_as_resolved": "0.95 eV"}}}, "known_limit": "Our DFT code often warns that a k-mesh, which is shifted off Γ, lacks the crystal's symmetry. For 107 bulk crystals with that warning, the HSE06 gaps were within 0.1 eV of VASP's. Its effect on the slabs is untested.", "warnings": ["Nothing tests how far the two crystals would react in time, or whether this interface could be grown. Other faces, endings or oxygen contents can give very different values."], "substrate": {"formula": "CaF2", "space_group": "Fm-3m", "lattice_lengths_A": [5.427, 5.427, 5.427], "face": "(111)", "cells_in_the_ending": 1, "outer_planes_before_relaxing": "F, Ca at 0.8 Å, F at 1.6 Å", "on_the_relaxed_bare_face": "each element's outermost atom lies at a depth of 0.0 Å for F and 0.8 Å for Ca", "hse06_gap_eV": 9.49, "r2scan_rvv10_gap_without_spin_orbit_coupling_eV": 7.94, "spin_orbit_coupling_included": false, "bare_ionisation_energy_eV": 9.65, "bare_electron_affinity_eV": 0.16}, "film": {"formula": "MgAl2Se4", "space_group": "R-3m", "lattice_lengths_A": [3.874, 3.874, 38.571], "face": "(0001)", "cells_in_the_ending": 1, "outer_planes_before_relaxing": "Se, Al at 1.1 Å", "on_the_relaxed_bare_face": "each element's outermost atom lies at a depth of 0.0 Å for Se, 1.1 Å for Al and 4.8 Å for Mg", "note": "The lattice lengths are the unstrained crystal's, and the bare levels the strained film's.", "hse06_gap_eV": 1.96, "r2scan_rvv10_gap_without_spin_orbit_coupling_eV": 1.75, "spin_orbit_coupling_included": true, "bare_ionisation_energy_eV": 5.35, "bare_electron_affinity_eV": 3.39}, "fit": "1 cell of MgAl₂Se₄(0001) on 1 of CaF₂(111), with [2-1-10] along [10-1], in 12.8 Å² and 32 atoms; the film is strained by −0.9% and −0.9% in the plane and +0.9% along its normal", "values": {"valence_offset_eV": 4.0, "conduction_offset_eV": -3.53, "work_of_separation_J_per_m2": 0.33, "shortest_distance_across_A": 3.35, "interface_dipole_eV": -0.3, "alignment": "straddling (type I), with the lower conduction edge in MgAl₂Se₄ and the higher valence edge in MgAl₂Se₄"}, "standard_errors": {}, "definitions": {"valence_offset_eV": "The film's valence edge less the substrate's.", "conduction_offset_eV": "The film's conduction edge less the substrate's.", "work_of_separation_J_per_m2": "The energy to part the interface into two relaxed slabs, with the film still strained.", "shortest_distance_across_A": "The shortest distance between an atom of the substrate and one of the film.", "interface_dipole_eV": "How far joining raises the film's levels against the substrate's, from where a common vacuum level puts them."}, "search": ["the learned potential PET-MAD, with D3's dispersion, relaxed 32 placings, and has a work of separation of 0.39 J/m² for this one", "CaF₂ ends, before relaxing and in one cell of its face, in F, Ca at 0.8 Å, F at 1.6 Å", "MgAl₂Se₄ ends, before relaxing and in one cell of its face, in Se, Al at 1.1 Å"], "other_endings": [], "bonding": "shortest distance across 3.35 Å (Se–Ca, the film's atom first); contacts within 1.17 times their covalent radii and 0.7 Å of both atoms' shortest: Se–Ca 7.8 per nm² at 3.35 Å", "structure": {"cell_A": [[3.837, 0.0, 0.0], [-1.919, 3.323, 0.0], [0.0, 0.0, 56.0]], "symbols": "F Ca F F Ca F F Ca F F Ca F F Ca F F Ca F Se Al Se Mg Se Al Se Se Al Se Mg Se Al Se", "substrate_atoms": 18, "positions_from_the_learned_potential_A": [[0.0, 0.0, 6.82], [1.92, 1.11, 7.63], [0.0, 2.22, 8.42], [1.92, 1.11, 9.96], [-0.0, 2.21, 10.75], [1.92, 3.32, 11.54], [0.0, 2.22, 13.11], [0.0, 0.0, 13.89], [1.92, 1.11, 14.67], [0.0, 0.0, 16.24], [1.92, 1.11, 17.02], [0.0, 2.22, 17.81], [1.92, 1.11, 19.39], [-0.0, 2.22, 20.16], [3.83, 0.0, 20.96], [-0.0, 2.22, 22.52], [1.91, 3.32, 23.28], [1.91, 1.11, 24.13], [-0.01, 2.24, 49.18], [1.91, 1.14, 48.1], [1.9, 1.14, 45.82], [-0.02, 2.25, 44.38], [3.82, 0.03, 42.93], [3.82, 0.03, 40.65], [-0.02, 2.25, 39.57], [3.82, 0.03, 36.21], [-0.02, 2.25, 35.13], [-0.02, 2.25, 32.85], [3.82, 0.03, 31.4], [1.9, 1.14, 29.97], [1.9, 1.13, 27.68], [3.82, 0.02, 26.64]], "relaxed_positions_A": [[0.0, 0.0, 6.82], [1.92, 1.11, 7.63], [0.0, 2.22, 8.42], [1.92, 1.11, 9.96], [-0.0, 2.21, 10.75], [1.92, 3.32, 11.54], [0.0, 2.22, 13.11], [0.0, 0.0, 13.89], [1.92, 1.11, 14.67], [0.0, 0.0, 16.24], [1.92, 1.11, 17.02], [0.0, 2.22, 17.81], [1.92, 1.11, 19.37], [-0.0, 2.22, 20.15], [3.84, 0.0, 20.93], [-0.0, 2.22, 22.48], [1.92, 3.33, 23.27], [1.92, 1.11, 24.05], [0.0, 2.23, 49.18], [1.92, 1.12, 48.1], [1.91, 1.13, 45.82], [-0.01, 2.23, 44.37], [3.82, 0.02, 42.93], [3.82, 0.02, 40.64], [-0.01, 2.23, 39.57], [3.82, 0.02, 36.2], [-0.01, 2.23, 35.13], [-0.01, 2.23, 32.85], [3.82, 0.02, 31.4], [1.9, 1.13, 29.95], [1.91, 1.12, 27.67], [3.83, 0.01, 26.62]], "largest_force_eV_per_A": 0.047}, "run_times": ["structure search with the learned potential PET-MAD and D3 (32 atoms): 81 s on 16 vCPUs (Intel Xeon).", "r²SCAN+rVV10 potentials and edges of a bulk crystal in our DFT code, 2 runs (3 to 7 atoms): 9 to 10 s each on 16 vCPUs (AMD EPYC, Intel Xeon).", "HSE06 band edges of a bulk crystal in our DFT code, 2 runs (3 to 7 atoms): 5 to 10 s each on 16 vCPUs (AMD EPYC, Intel Xeon).", "r²SCAN+rVV10 relaxation of a slab in our DFT code, 3 runs (14 to 32 atoms): 20 to 110 s each on 16 vCPUs (AMD EPYC).", "r²SCAN+rVV10 single point of a slab in our DFT code, 3 runs (14 to 32 atoms): 10 to 44 s each on 16 vCPUs (AMD EPYC)."]}